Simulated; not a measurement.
{"subject": "Segregation of K to the Σ9 (221)[1-10] symmetric tilt boundary of Au (fcc)", "series": ["Guests at the Σ9 (221)[1-10] symmetric tilt boundary of Au (fcc), in which the guest changes", "K at the grain boundaries of Au (fcc), in which the boundary changes", "K at the Σ9 (221)[1-10] symmetric tilt boundary of fcc metals, in which the host changes"], "method": "Plane-wave PAW r²SCAN, at a cutoff of 420 eV, with no spin–orbit coupling, zero-point energy or entropy. The periodic cell has 114 sites and one guest for every 0.77 nm² of the boundary, 8.7 Å from its images. Its size is fixed, and its second boundary, whose atoms are held, is 13.4 Å away. The learned potential PET-MAD proposed forms at the boundary from 21 starts. r²SCAN relaxed 6 of those forms, mostly the likeliest to be lowest. The perfect crystal, in a cell of 108 sites, was searched likewise. The starts had the guest both on sites and in holes, and an atom that it replaces goes to the perfect crystal. A guest beside a vacancy wasn't tried, and a large one may lie lower there. Relaxations ran to 0.015 eV/Å, looser than the program's default, on 5 k-points with a Gaussian smearing of 0.25 eV. Each energy is a single point on 28 k-points, at a smearing of 0.15 eV, with a search for lower electronic states, extrapolated to no smearing. In those the program solves a few k-points and interpolates to the rest, which isn't its default, and the search's trials take a coarser mesh. The other cells' meshes are about as dense. The other methods are such single points on r²SCAN's lowest structures, scaled to their own volume of Au: PBEsol (330 eV, lengths × 0.9893) and RPBE (330 eV, lengths × 1.0183). Neighbours are an element's atoms up to 1.25 times as far as its nearest. A segregation energy is a form's energy less that of the guest's lowest form in the perfect crystal, so a negative one means that the boundary binds it. Whether the guest would dissolve or precipitate isn't tested.", "known_errors": "In our tests on 14 cases in metals, twice the area moved the lowest segregation energy by 0.04 eV on average (6% of the mean size, and at most 0.20 eV), and the change in the work of separation by 0.05 eV on average (5% of the mean size, and at most 0.39 eV). Harder searches on other potentials found a form over 0.05 eV lower, in the bulk or at the boundary, in none of 40 random cases, and on the faces in 1 of 40.", "lab_check": "This sort missed its lab check, of segregation energies in metals. Differences between guests' enthalpies in one metal were off by 0.43 eV, or 139% of their measured size. The median of three of our higher-energy boundaries stood for a polycrystal. Ours is the lowest site's energy at 0 K, while a measurement is made hot, and averages over many sites.", "clean_boundary": {"method": "r²SCAN", "crystal": "fcc", "sigma": 9, "disorientation_deg": 38.94, "energy_J_m2": 0.301, "excess_volume_A": 0.35, "work_of_separation_J_m2": 1.64, "roomiest_hole_radius_A": 2.25, "roomiest_hole_radius_in_the_bulk_A": 2.06, "repeat_in_coincidence_cells": 1, "found_by": "A search of 3,316 trials on interatomic potentials, ranked by the learned PET-MAD, varied the grains' slide, the boundary's number of atoms and its repeat, at the crystal's composition. r²SCAN relaxed the lowest candidates, and this is the lowest of those that ended soundly, or the simplest that ties with it."}, "in_the_perfect_crystal": [{"form": "in place of Au", "r²SCAN": {"site_without_the_guest": {"neighbours": "12 Au at a mean 2.92 Å", "Voronoi_volume_A3": 17.5}, "guest_to_neighbours_A": {"Au": [3.01, 3.01, 3.01, 3.01, 3.01, 3.01, 3.01, 3.01, 3.01, 3.01, 3.01, 3.02]}, "guest_Voronoi_volume_A3": 19.3, "largest_move_of_the_host_A": 0.1, "guest_Bader_charge_e": 0.68}}], "at_the_boundary": [{"form": "in place of Au, 0.4 Å from the plane (the roomiest site)", "such_places_per_nm2": 7.84, "r²SCAN": {"site_without_the_guest": {"neighbours": "10 Au at a mean 2.89 Å", "Voronoi_volume_A3": 19.1}, "guest_off_that_site_A": 0.92, "guest_to_neighbours_A": {"Au": [3.11, 3.11, 3.14, 3.14, 3.14, 3.15, 3.21, 3.21, 3.31, 3.31, 3.32, 3.32, 3.62, 3.62, 3.64]}, "guest_Voronoi_volume_A3": 23.4, "largest_move_of_the_host_A": 1.55, "guest_Bader_charge_e": 0.74, "segregation_energy_eV": -1.01}}, {"form": "in place of Au, 3.1 Å from the plane", "such_places_per_nm2": 7.84, "r²SCAN": {"site_without_the_guest": {"neighbours": "12 Au at a mean 2.93 Å", "Voronoi_volume_A3": 17.7}, "guest_off_that_site_A": 0.86, "guest_to_neighbours_A": {"Au": [3.06, 3.06, 3.12, 3.12, 3.12, 3.12, 3.12, 3.13, 3.13, 3.46, 3.46, 3.55, 3.56, 3.56, 3.58]}, "guest_Voronoi_volume_A3": 22.4, "largest_move_of_the_host_A": 0.92, "guest_Bader_charge_e": 0.73, "segregation_energy_eV": -0.55}}, {"form": "in place of Au, 2.5 Å from the plane", "such_places_per_nm2": 7.84, "r²SCAN": {"site_without_the_guest": {"neighbours": "11 Au at a mean 2.91 Å", "Voronoi_volume_A3": 18.6}, "guest_off_that_site_A": 0.56, "guest_to_neighbours_A": {"Au": [2.93, 2.93, 2.93, 2.93, 3.0, 3.0, 3.19, 3.2, 3.32, 3.32, 3.45, 3.54, 3.54, 3.63]}, "guest_Voronoi_volume_A3": 21.4, "largest_move_of_the_host_A": 0.36, "guest_Bader_charge_e": 0.71, "segregation_energy_eV": -0.53}}, {"form": "in place of Au, 1.8 Å from the plane", "such_places_per_nm2": 7.84, "r²SCAN": {"site_without_the_guest": {"neighbours": "11 Au at a mean 2.91 Å", "Voronoi_volume_A3": 18.5}, "guest_off_that_site_A": 0.42, "guest_to_neighbours_A": {"Au": [2.94, 2.94, 2.99, 2.99, 2.99, 2.99, 3.19, 3.2, 3.23, 3.23, 3.3, 3.3, 3.54]}, "guest_Voronoi_volume_A3": 21.4, "largest_move_of_the_host_A": 0.36, "guest_Bader_charge_e": 0.71, "segregation_energy_eV": -0.41}}, {"form": "in place of Au, 0.6 Å from the plane", "such_places_per_nm2": 7.84, "r²SCAN": {"site_without_the_guest": {"neighbours": "10 Au at a mean 2.86 Å", "Voronoi_volume_A3": 18.3}, "guest_to_neighbours_A": {"Au": [2.92, 2.97, 2.97, 3.0, 3.0, 3.0, 3.01, 3.1, 3.14, 3.14]}, "guest_Voronoi_volume_A3": 21.8, "largest_move_of_the_host_A": 0.38, "guest_Bader_charge_e": 0.71, "segregation_energy_eV": -0.13}}, {"form": "in place of Au, 3.3 Å from the plane (the tightest site)", "such_places_per_nm2": 7.84, "r²SCAN": {"site_without_the_guest": {"neighbours": "12 Au at a mean 2.92 Å", "Voronoi_volume_A3": 17.5}, "guest_to_neighbours_A": {"Au": [2.87, 2.99, 2.99, 3.04, 3.04, 3.12, 3.13, 3.16, 3.17, 3.17, 3.28, 3.28, 3.54]}, "guest_Voronoi_volume_A3": 20.9, "largest_move_of_the_host_A": 0.85, "guest_Bader_charge_e": 0.71, "segregation_energy_eV": -0.1}}], "lowest_form": {"segregation_energy_eV": {"r²SCAN": -1.01, "PBEsol": -0.95, "RPBE": -0.98}, "agreement": "The methods agree on the sign. In r²SCAN, PBEsol and RPBE the boundary binds the guest. They span 0.06 eV, or 6% of the largest."}, "cohesion": {"method": "The cell is parted at the weakest cut that was found for the clean boundary (others may be as weak) by 13 Å of vacuum, with a dipole correction, and relaxed. The change in the work of separation is the guest's energy on the faces less that in its lowest form at the boundary (Rice and Wang's measure), so a positive one strengthens it and a negative one embrittles it. This is ideal brittle parting, with no plasticity, and it matters only as far as the guest gathers there. r²SCAN relaxed 4 of the potential's forms on the faces.", "lab_check": "This sort passed its lab check, of the sign of a guest's effect on cohesion in metals. Most of those measurements are loose, and the size of the change is unchecked.", "with_the_guest_in_its_lowest_form_on_or_just_under_either_face": {"form": "added, 1.6 Å beyond the outermost plane of a face", "r²SCAN": {"guest_to_neighbours_A": {"Au": [3.31, 3.31, 3.41, 3.54, 3.54, 4.01]}, "largest_move_of_the_host_A": 0.09, "guest_Bader_charge_e": 0.85, "change_in_work_function_eV": -1.79, "segregation_energy_eV": -2.66}, "change_in_work_of_separation_eV_per_guest": {"r²SCAN": -1.65, "PBEsol": -2.0, "RPBE": -1.39}, "at_this_coverage": {"r²SCAN": {"J_m2": -0.35, "percent_of_the_clean_work": -21.1}}, "agreement": "The methods agree on the sign. In r²SCAN, PBEsol and RPBE it lowers the work of separation of the boundary. They span 0.61 eV, or 31% of the largest."}, "with_the_guest_left_where_that_cut_finds_it": {"form": "1.3 Å beyond the outermost plane of a face, with one Au site left empty 1.8 Å away", "r²SCAN": {"site_without_the_guest": {"neighbours": "9 Au at a mean 2.90 Å"}, "guest_off_that_site_A": 1.81, "guest_to_neighbours_A": {"Au": [3.36, 3.37, 3.41, 3.41, 3.44, 3.44]}, "largest_move_of_the_host_A": 0.13, "guest_Bader_charge_e": 0.84, "change_in_work_function_eV": -1.55, "segregation_energy_eV": -2.19}, "change_in_work_of_separation_eV_per_guest": {"r²SCAN": -1.18, "PBEsol": -1.43, "RPBE": -1.05}, "at_this_coverage": {"r²SCAN": {"J_m2": -0.25, "percent_of_the_clean_work": -15.1}}, "agreement": "The methods agree on the sign. In r²SCAN, PBEsol and RPBE it lowers the work of this parting, which isn't the easiest. They span 0.38 eV, or 27% of the largest."}}, "structure": {"about": "The lowest form at the boundary, relaxed in r²SCAN, in Å, from the guest outwards. The boundary is normal to z.", "cell": [[8.749, 0.0, 0.0], [0.0, 8.749, 0.0], [0.0, 0.0, 26.813]], "atoms": "K 0.00 0.00 0.00; Au -2.97 0.24 -0.90; Au 2.97 0.24 -0.90; Au 1.47 2.76 -0.26; Au -1.48 2.76 -0.26; Au -0.01 -3.14 0.13; Au 0.00 2.14 2.31; Au -1.65 -2.13 -1.74; Au 1.65 -2.14 -1.74; Au 1.43 -0.28 2.97; Au -1.43 -0.28 2.97; Au 2.62 -1.80 0.95; Au -2.62 -1.80 0.96; Au 1.43 1.67 -2.87; Au -1.44 1.67 -2.88; Au 0.00 -0.71 -3.57; Au 2.93 1.94 2.10; Au -2.93 1.94 2.10; Au 0.00 -2.68 3.66; Au 0.00 4.16 -2.28; Au -2.95 -0.69 -3.69; Au 2.95 -0.69 -3.69; Au 1.60 -4.31 1.91; Au -1.61 -4.31 1.91; Au 4.37 2.65 -0.27; Au 4.37 -2.44 -1.15; Au 4.37 -0.37 2.74; Au 0.00 1.16 5.05; Au 2.93 -2.66 3.73; Au -2.93 -2.66 3.73; Au 2.93 4.12 -2.27; Au -2.94 4.12 -2.27; Au 4.37 1.71 -2.98; Au -1.45 -3.16 -4.36; Au 1.45 -3.16 -4.36; Au 0.00 3.13 -4.96; Au -2.94 1.18 4.96; Au 2.95 1.17 4.96; Au -1.44 0.73 -5.67; Au 1.45 0.73 -5.67; Au 1.48 3.57 4.51; Au -1.47 3.57 4.51; Au -1.45 -1.25 5.74; Au 1.46 -1.25 5.74; Au 4.37 -4.07 1.56; Au 0.00 -1.69 -6.39; Au -2.92 3.17 -5.01; Au 2.92 3.17 -5.01; Au -4.37 -3.12 -4.26; Au -4.37 3.58 4.24; Au -2.92 -1.70 -6.38; Au 2.93 -1.71 -6.38; Au -4.37 0.74 -5.72; Au -4.37 -1.21 5.71; Au 0.01 -3.68 6.46; Au 1.47 2.62 7.14; Au -1.45 2.62 7.14; Au 0.01 0.18 7.78; Au -2.93 -3.68 6.42; Au 2.95 -3.68 6.42; Au 0.01 2.14 -7.72; Au -2.91 0.20 7.75; Au 2.93 0.20 7.75; Au -1.44 -4.16 -7.05; Au 1.46 -4.16 -7.05; Au -2.90 2.14 -7.73; Au 2.92 2.14 -7.73; Au -1.45 -0.26 -8.45; Au 1.47 -0.26 -8.46; Au -4.37 2.64 7.05; Au -1.45 -2.26 8.47; Au 1.48 -2.26 8.47; Au -4.37 -4.14 -7.05; Au 0.01 -2.69 -9.09; Au -4.36 -0.26 -8.47; Au -4.36 -2.24 8.46; Au -2.90 -2.69 -9.08; Au 2.93 -2.69 -9.08; Au -1.45 1.66 9.82; Au 1.47 1.66 9.82; Au 0.01 4.09 9.21; Au -2.91 4.09 9.18; Au 2.94 4.09 9.18; Au -1.44 3.58 -9.73; Au 1.47 3.58 -9.73; Au 0.01 -0.81 10.47; Au 0.02 1.13 -10.55; Au -4.36 1.67 9.79; Au -2.90 -0.80 10.46; Au 2.93 -0.80 10.46; Au -2.90 1.13 -10.56; Au 2.93 1.13 -10.55; Au -4.36 3.58 -9.73; Au -1.44 -1.22 -11.23; Au 1.48 -1.22 -11.23; Au -1.44 -3.25 11.28; Au 1.48 -3.25 11.28; Au -4.35 -1.22 -11.23; Au 0.02 -3.67 -11.77; Au 0.02 3.15 11.95; Au -4.36 -3.25 11.28; Au -1.44 0.70 12.50; Au 1.48 0.70 12.50; Au -2.90 -3.67 -11.77; Au 2.94 -3.67 -11.77; Au -2.90 3.15 11.95; Au 2.94 3.15 11.95; Au -1.44 2.70 -12.43; Au 1.48 2.70 -12.43; Au -4.35 0.70 12.50; Au 0.02 -1.67 13.15; Au -4.35 2.70 -12.43; Au -2.90 -1.67 13.15; Au 2.94 -1.67 13.15"}, "run_times": ["relaxations with the learned potential PET-MAD, which propose the guest's sites, 3 runs (108 to 114 atoms): 108 to 288 s each on 16 vCPUs (AMD EPYC).", "r²SCAN relaxation, 14 runs (108 to 114 atoms): 86 to 479 s each on 8 vCPUs (AMD EPYC).", "r²SCAN single point, with a search for lower electronic states, in the DFT code, 9 runs (108 to 115 atoms): 33 to 48 s each on one H200.", "r²SCAN single point, with a search for lower electronic states, in the DFT code, 3 runs (108 to 114 atoms): 35 to 45 s each on one H100.", "PBEsol stresses of the perfect crystal, for its lattice, in the DFT code (1 atoms): 5 s on 16 vCPUs (AMD EPYC).", "PBEsol single point, with a search for lower electronic states, in the DFT code, 6 runs (108 to 115 atoms): 19 to 24 s each on one H200.", "RPBE stresses of the perfect crystal, for its lattice, in the DFT code (1 atoms): 8 s on 16 vCPUs (AMD EPYC).", "RPBE single point, with a search for lower electronic states, in the DFT code, 4 runs (108 to 115 atoms): 12 to 25 s each on one H100.", "r²SCAN single point, with a search for lower electronic states, in the DFT code (114 atoms): 386 s on 16 vCPUs (AMD EPYC).", "RPBE single point, with a search for lower electronic states, in the DFT code, 3 runs (114 atoms): 19 to 28 s each on one H200.", "r²SCAN relaxation, 5 runs (114 atoms): 10 to 25 s each on one H200.", "r²SCAN relaxation (115 atoms): 15 s on one H100.", "PBEsol single point, with a search for lower electronic states, in the DFT code (114 atoms): 23 s on one H100."]}